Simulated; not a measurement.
{"material": "Cmcm V₂B₃(010) on Fm-3m PbSe(100)", "family": "metals on semiconductors and insulators", "design": {"substrate": "PbSe", "film": "V2B3", "fit": 1}, "method": "One abrupt interface between two stoichiometric slabs in vacuum, at 0 K, with the film strained to the substrate. Indices are on the axes of each space group's standard setting. Each crystal was relaxed beforehand in r²SCAN+rVV10 in VASP. The learned potential PET-MAD ranked its faces and endings, and with D3 chose the arrangement, and but for magnetic metals and some other magnets set the film's thinning and inner displacements and each slab's far face, which DFT holds as they are. r²SCAN+rVV10 in our DFT code (PAW, 480 eV, dipole correction) relaxed up to 6 Å on each side of the interface, and the same atoms of each slab alone, for up to three pairs of endings. The values are those of the pair with the highest work of separation less the cost of its two cuts, which is the potential's less what the bare slabs gain in DFT. Band edges are those of the unstrained bulk crystals in HSE06, plus any spin–orbit shift, lined up by the atoms' potentials in each slab's middle, and followed to the interface along any field there. The spin–orbit shifts of PbSe are HSE06's own, on that build. They're how far the whole zone's edges move, against the mean potential, when the coupling is turned on.", "check_against_measurements": {"summary": "The barriers were compared with published measurements on 249 pairs, whatever face was measured and with a pair's two barriers related by its measured gap, and were 0.45 eV off for electrons and 0.53 for holes (root mean square), with the largest misses on wide gaps. Their differences between two substrates under one metal beat predicting none, though for electrons only narrowly without the gaps of over 5 eV, but those between two metals on one substrate didn't: they were 0.44 eV off against 0.38, though 70% of those measured at 0.2 eV or more had the right sign. The works were compared with those of 62 pairs, mostly from liquid drops on ceramics or glass and then raised by 28% (the median by which the solid metals' calculated surface energies exceed their liquids' measured surface tensions), and were 0.76 J/m² too high on average, most of all on nitrides, SiC and diamond, and their differences were worse than predicting none (1.04 against 0.54 J/m²). The dipole is unchecked. Where two metals' barriers were calculated to differ by 0.65 eV or more, the measured difference was typically a third of that, so a ranking of metals is the calculation's, and may not hold in real contacts. The 25 electron barriers that were calculated at 0.6 eV or less, with 1.5 eV or more for holes, were 0.5 eV too low on average. About a fifth of the library was added after this comparison: most of its magnets, ordered alloys and semimetals, every crystal of over 24 atoms, and those with Pr, Nd or a noble gas. Eleven electron barriers with those metals, seven of them Cr's, were then 0.77 eV off, or 0.43 without Cr on BN, which was 2.2 eV too low. Three more were stopped unfinished.", "properties": {"electron barrier": {"bar": "missed, with an error in a change of substrate of 0.63 eV, against a bar of 0.40 and 1.31 for predicting no change", "least_change_taken_as_resolved": "0.65 eV"}, "hole barrier": {"bar": "missed, with an error in a change of substrate of 0.80 eV, against a bar of 0.40 and 1.71 for predicting no change", "least_change_taken_as_resolved": "0.8 eV"}}, "failed": {"a barrier's change between two metals on one substrate": "an error of 0.44 eV, against a bar of 0.40 and 0.38 for predicting no change", "work of separation": "an error in a change of 1.04 J/m², against a bar of 0.45 and 0.54 for predicting no change"}}, "known_limit": "Against measurements of liquid metals on crystals with a gap, this method's works of separation did worse than predicting no change. They are those of ideal, clean faces, and can be many times the measured ones, above all on diamond, SiC and nitrides. Our DFT code often warns that a k-mesh, which is shifted off Γ, lacks the crystal's symmetry. For 107 bulk crystals with that warning, the HSE06 gaps were within 0.1 eV of VASP's. Its effect on the slabs is untested.", "warnings": ["Nothing tests how far the two crystals would react in time, or whether this interface could be grown. Other faces, endings or oxygen contents can give very different values."], "caution": "Some of these results are doubtful; see the notes after them.", "substrate": {"formula": "PbSe", "space_group": "Fm-3m", "lattice_lengths_A": [6.145, 6.145, 6.145], "face": "(100)", "cells_in_the_ending": 1, "outer_planes_before_relaxing": "PbSe, PbSe at 3.1 Å", "on_the_relaxed_bare_face": "each element's outermost atom lies at a depth of 0.0 Å for Se and 0.0 Å for Pb", "hse06_gap_eV": 0.15, "r2scan_rvv10_gap_without_spin_orbit_coupling_eV": 0.57, "spin_orbit_coupling_included": true, "bare_ionisation_energy_eV": 4.46, "bare_electron_affinity_eV": 4.3}, "film": {"formula": "V2B3", "space_group": "Cmcm", "lattice_lengths_A": [3.02, 18.328, 2.968], "face": "(010)", "cells_in_the_ending": 1, "outer_planes_before_relaxing": "V, B at 0.7 Å, B at 1.6 Å, V at 2.5 Å", "on_the_relaxed_bare_face": "each element's outermost atom lies at a depth of 0.0 Å for V and 0.6 Å for B", "note": "The lattice lengths are the unstrained crystal's, and the bare levels the strained film's.", "bare_work_function_eV": null}, "fit": "2 cells of V₂B₃(010) on 1 of PbSe(100), with [10-1] along [011], in 18.9 Å² and 56 atoms; the film is strained by +3.5% and +1.7% in the plane and −0.7% along its normal", "values": {"electron_barrier_eV": 0.09, "hole_barrier_eV": 0.06, "work_of_separation_J_per_m2": 2.02, "shortest_distance_across_A": 2.54, "interface_dipole_eV": null}, "standard_errors": {"electron_barrier_eV": 0.2, "hole_barrier_eV": 0.2, "interface_dipole_eV": null}, "definitions": {"electron_barrier_eV": "The substrate's conduction edge less the Fermi level.", "hole_barrier_eV": "The Fermi level less the substrate's valence edge.", "work_of_separation_J_per_m2": "The energy to part the interface into two relaxed slabs, with the film still strained.", "shortest_distance_across_A": "The shortest distance between an atom of the substrate and one of the film.", "interface_dipole_eV": "How far joining raises the film's levels against the substrate's, from where a common vacuum level puts them.", "standard_errors": "Rough allowances for tied endings, a field in a slab, charge in r²SCAN's bands or a semimetal's gap on the k-mesh. They aren't statistical, and leave out the method's own error."}, "search": ["the learned potential PET-MAD, with D3's dispersion, relaxed 32 placings, and has a work of separation of 2.21 J/m² for this one", "PbSe ends, before relaxing and in one cell of its face, in PbSe, PbSe at 3.1 Å", "V₂B₃ ends, before relaxing and in one cell of its face, in V, B at 0.7 Å, B at 1.6 Å, V at 2.5 Å"], "other_endings": [], "bonding": "shortest distance across 2.54 Å (V–Se, the film's atom first); contacts within 1.17 times their covalent radii and 0.7 Å of both atoms' shortest: V–Se 10.6 per nm² at 2.54–2.60 Å, V–Pb 10.6 per nm² at 3.01–3.06 Å", "structure": {"cell_A": [[4.345, 0.0, 0.0], [0.0, 4.345, 0.0], [0.0, 0.0, 53.76]], "symbols": "Pb Se Pb Se Pb Se Pb Se Pb Se Pb Se Pb Se Pb Se V B B V B B V B B V V B B V B B V B B V V B B V B B V B B V V B B V B B V B B V", "substrate_atoms": 16, "positions_from_the_learned_potential_A": [[2.17, 2.17, 6.69], [4.34, 4.34, 6.66], [4.34, 4.34, 9.56], [2.17, 2.17, 9.57], [2.17, 2.17, 12.77], [0.0, 0.0, 12.77], [0.0, 0.0, 15.84], [2.17, 2.17, 15.84], [2.17, 2.17, 18.92], [0.0, 0.0, 18.92], [0.0, 0.0, 21.99], [2.17, 2.17, 21.99], [2.18, 2.3, 25.05], [0.0, 4.27, 24.92], [2.17, 3.38, 28.24], [4.25, 1.33, 28.59], [0.9, 0.28, 47.1], [3.08, 0.28, 46.6], [1.99, 3.54, 45.64], [4.16, 3.54, 44.75], [1.99, 3.54, 43.92], [3.07, 0.28, 43.08], [0.9, 0.28, 42.22], [0.9, 2.45, 41.36], [1.99, 3.54, 40.42], [4.16, 3.54, 39.77], [1.99, 3.54, 38.13], [4.16, 3.54, 37.48], [0.9, 0.28, 36.55], [0.9, 2.45, 35.69], [0.9, 0.28, 34.84], [4.16, 3.54, 34.0], [4.16, 1.37, 33.15], [4.16, 3.54, 32.26], [0.93, 0.25, 31.4], [3.15, 0.35, 30.72], [3.08, 2.45, 47.1], [0.9, 2.45, 46.6], [4.16, 1.37, 45.64], [1.99, 1.37, 44.75], [4.16, 1.37, 43.92], [0.9, 2.45, 43.08], [3.07, 2.45, 42.22], [3.07, 0.28, 41.36], [4.16, 1.37, 40.42], [1.99, 1.37, 39.77], [4.16, 1.37, 38.13], [1.99, 1.37, 37.48], [3.07, 2.45, 36.55], [3.07, 0.28, 35.69], [3.07, 2.45, 34.84], [1.99, 1.36, 34.0], [1.99, 3.54, 33.15], [1.99, 1.37, 32.26], [3.05, 2.48, 31.39], [0.84, 2.38, 30.74]], "relaxed_positions_A": [[2.17, 2.17, 6.69], [4.34, 4.34, 6.66], [4.34, 4.34, 9.56], [2.17, 2.17, 9.57], [2.17, 2.17, 12.77], [0.0, 0.0, 12.77], [0.0, 0.0, 15.84], [2.17, 2.17, 15.84], [2.17, 2.17, 18.92], [0.0, 0.0, 18.92], [0.0, 0.0, 21.99], [2.17, 2.17, 21.99], [2.16, 2.14, 24.93], [-0.03, 4.26, 24.94], [2.16, 3.47, 28.16], [4.27, 1.38, 28.58], [0.91, 0.31, 47.11], [3.09, 0.3, 46.61], [2.0, 3.56, 45.66], [4.17, 3.56, 44.76], [2.0, 3.56, 43.93], [3.08, 0.3, 43.09], [0.91, 0.3, 42.23], [0.91, 2.48, 41.37], [2.0, 3.56, 40.44], [4.17, 3.56, 39.79], [2.0, 3.56, 38.14], [4.17, 3.56, 37.49], [0.91, 0.3, 36.56], [0.91, 2.48, 35.7], [0.91, 0.3, 34.84], [4.17, 3.56, 34.0], [4.17, 1.39, 33.13], [4.17, 3.57, 32.26], [0.95, 0.27, 31.38], [3.16, 0.38, 30.71], [3.09, 2.48, 47.11], [0.91, 2.48, 46.61], [4.17, 1.39, 45.66], [2.0, 1.39, 44.76], [4.17, 1.39, 43.93], [0.91, 2.48, 43.09], [3.08, 2.48, 42.23], [3.08, 0.3, 41.37], [4.17, 1.39, 40.44], [2.0, 1.39, 39.79], [4.17, 1.39, 38.14], [2.0, 1.39, 37.49], [3.08, 2.48, 36.56], [3.08, 0.3, 35.7], [3.09, 2.47, 34.84], [2.0, 1.39, 34.0], [2.0, 3.56, 33.15], [2.0, 1.39, 32.25], [3.05, 2.51, 31.38], [0.84, 2.41, 30.72]], "largest_force_eV_per_A": 0.018}, "notes_on_the_results": {"warnings": ["Spin–orbit coupling may close or invert PbSe's gap, so its edges may be out by a few tenths of an eV.", "The Fermi level has reached r²SCAN's own valence band, whose carriers hold it back, so the barriers are less sure. The edges are read just behind the relaxed atoms.", "The joined cell has rearranged, moving an atom of Se in PbSe by 2.4 Å, and another search could end elsewhere.", "The comparison with measurements had no search of the whole zone, and took every spin–orbit shift from r²SCAN, so it doesn't test how the edges of PbSe are found here."], "why_null": "Values of bare_work_function_eV and interface_dipole_eV that aren't known to be sound are left out."}, "run_times": ["structure search with the learned potential PET-MAD and D3 (56 atoms): 141 s on 16 vCPUs (AMD EPYC).", "r²SCAN+rVV10 potentials and edges of a bulk crystal in our DFT code (2 atoms): 4 s on 16 vCPUs (AMD EPYC).", "HSE06 band edges of a bulk crystal in our DFT code (2 atoms): 6 s on 16 vCPUs (AMD EPYC).", "r²SCAN+rVV10 relaxation of a slab in our DFT code, 3 runs (16 to 56 atoms): 42 to 105 s each on 16 vCPUs (Intel Xeon).", "r²SCAN+rVV10 single point of a slab in our DFT code, 3 runs (16 to 56 atoms): 17 to 167 s each on 16 vCPUs (AMD EPYC, Intel Xeon).", "HSE06 band edges of PbSe, at listed points and over the zone, in our DFT code (2 atoms): 9 s on 16 vCPUs (Intel Xeon).", "HSE06 band edges of PbSe over the zone, without and with spin–orbit coupling, each started from r²SCAN, in our DFT code (2 atoms): 41 s on 16 vCPUs (Intel Xeon)."]}